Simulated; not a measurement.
{"series": "Paramagnetic pairs with In on a site of Ga in β-Ga₂O₃, at the charge +1", "what_changes": "its partner (a small v is a vacancy)", "about": "These values are gathered from the members' own records, and the series may have further members that aren't given here. A pair of members is compared in the methods that have both. The methods disagree on it if two put it in opposite orders, each by more than any stated margin, and it's otherwise too close to tell if one is within that margin. Signs are counted likewise. A percentage is null where the mean size is within the margin. Agreement between methods doesn't show that they're right.", "quantities": [{"quantity": "the principal hyperfine coupling of ⁶⁹Ga, for the shell and along the axis where it's largest in HSE06, in MHz", "methods_and_checks": ["These are calculated by DFT in VASP, in HSE06, a dielectric-dependent PBE0, r²SCAN and PBEsol, all at HSE06's static structure, with no spin–orbit coupling. Even in the hybrids, a small isotropic part can be off by tens of per cent or more for that reason, as each record's tests on radicals show. Each cell has one k-point. For the same spin density a coupling goes as 1/S. Against measured couplings, HSE06's median error in size was 7% for nuclei other than transition-metal guests' own, which passed our check, and 39% for those, which missed it: d³ and d⁵ ions were too small, and the d⁷ and d⁸ ions of Co, Ni and Cu too large."], "members": [{"member": "Be_Ga, S = 1", "note": "on site 1 of Ga's 2 kinds (4 O at a mean 1.84 Å in the crystal) and site 2 of Ga's 2 kinds (6 O at a mean 2.00 Å in the crystal)", "HSE06": -33.0, "DD-PBE0": -32.9, "r²SCAN": -33.9, "PBEsol": -29.2}, {"member": "Ca_Ga, S = 1", "note": "on site 2 of Ga's 2 kinds (6 O at a mean 2.00 Å in the crystal) and site 2 of Ga's 2 kinds (6 O at a mean 2.00 Å in the crystal)", "HSE06": -40.2, "DD-PBE0": -39.9, "r²SCAN": -40.7, "PBEsol": -31.4}, {"member": "Fe_Ga, S = 2", "note": "on site 2 of Ga's 2 kinds (6 O at a mean 2.00 Å in the crystal) and site 2 of Ga's 2 kinds (6 O at a mean 2.00 Å in the crystal); another state is close", "HSE06": 12.8, "DD-PBE0": 12.9, "r²SCAN": 12.2, "PBEsol": 12.9}, {"member": "Mg_Ga, S = 1", "note": "on site 2 of Ga's 2 kinds (6 O at a mean 2.00 Å in the crystal) and site 2 of Ga's 2 kinds (6 O at a mean 2.00 Å in the crystal)", "HSE06": -41.8, "DD-PBE0": -41.5, "r²SCAN": -43.0, "PBEsol": -34.1}, {"member": "S_O, S = 1/2", "note": "on site 1 of O's 3 kinds (3 Ga at a mean 1.91 Å in the crystal) and site 2 of Ga's 2 kinds (6 O at a mean 2.00 Å in the crystal); never the lowest charge", "HSE06": -43.4, "DD-PBE0": -43.6, "r²SCAN": -44.7, "PBEsol": -37.1}, {"member": "v_O, S = 1/2", "note": "on site 1 of Ga's 2 kinds (4 O at a mean 1.84 Å in the crystal) and site 1 of O's 3 kinds (3 Ga at a mean 1.91 Å in the crystal); never the lowest charge", "HSE06": 64.2, "DD-PBE0": 61.8, "r²SCAN": 71.5, "PBEsol": 97.6}], "agreement": {"margin": 1.0, "all methods": {"on_each_member's_sign": {"agree": 6, "disagree": 0}, "on_each_pair's_order": {"agree": 15, "disagree": 0}}, "DD-PBE0 against HSE06": {"on_each_member's_sign": {"agree": 6, "disagree": 0}, "on_each_pair's_order": {"agree": 15, "disagree": 0}, "mean_difference": -0.3, "mean_absolute_difference_as_percent_of_the_mean_size": 1.4, "mean_absolute_difference_in_changes_between_members_as_percent_of_their_mean_size": 2.1}, "r²SCAN against HSE06": {"on_each_member's_sign": {"agree": 6, "disagree": 0}, "on_each_pair's_order": {"agree": 15, "disagree": 0}, "mean_difference": 0.467, "mean_absolute_difference_as_percent_of_the_mean_size": 5.0, "mean_absolute_difference_in_changes_between_members_as_percent_of_their_mean_size": 6.4}, "PBEsol against HSE06": {"on_each_member's_sign": {"agree": 6, "disagree": 0}, "on_each_pair's_order": {"agree": 15, "disagree": 0}, "mean_difference": 10.0, "mean_absolute_difference_as_percent_of_the_mean_size": 25.5, "mean_absolute_difference_in_changes_between_members_as_percent_of_their_mean_size": 25.8}}}, {"quantity": "the principal hyperfine coupling of ¹⁷O, for the shell and along the axis where it's largest in HSE06, in MHz", "methods_and_checks": ["These are calculated by DFT in VASP, in HSE06, a dielectric-dependent PBE0, r²SCAN and PBEsol, all at HSE06's static structure, with no spin–orbit coupling. Even in the hybrids, a small isotropic part can be off by tens of per cent or more for that reason, as each record's tests on radicals show. Each cell has one k-point. For the same spin density a coupling goes as 1/S. Against measured couplings, HSE06's median error in size was 7% for nuclei other than transition-metal guests' own, which passed our check, and 39% for those, which missed it: d³ and d⁵ ions were too small, and the d⁷ and d⁸ ions of Co, Ni and Cu too large."], "members": [{"member": "Be_Ga, S = 1", "note": "on site 1 of Ga's 2 kinds (4 O at a mean 1.84 Å in the crystal) and site 2 of Ga's 2 kinds (6 O at a mean 2.00 Å in the crystal)", "HSE06": -158.0, "DD-PBE0": -160.0, "r²SCAN": -167.0, "PBEsol": -94.0}, {"member": "Ca_Ga, S = 1", "note": "on site 2 of Ga's 2 kinds (6 O at a mean 2.00 Å in the crystal) and site 2 of Ga's 2 kinds (6 O at a mean 2.00 Å in the crystal)", "HSE06": -154.0, "DD-PBE0": -157.0, "r²SCAN": -155.0, "PBEsol": -90.5}, {"member": "Fe_Ga, S = 2", "note": "on site 2 of Ga's 2 kinds (6 O at a mean 2.00 Å in the crystal) and site 2 of Ga's 2 kinds (6 O at a mean 2.00 Å in the crystal); another state is close", "HSE06": -30.4, "DD-PBE0": -30.5, "r²SCAN": -32.6, "PBEsol": -29.3}, {"member": "Mg_Ga, S = 1", "note": "on site 2 of Ga's 2 kinds (6 O at a mean 2.00 Å in the crystal) and site 2 of Ga's 2 kinds (6 O at a mean 2.00 Å in the crystal)", "HSE06": -156.0, "DD-PBE0": -158.0, "r²SCAN": -161.0, "PBEsol": -92.4}, {"member": "S_O, S = 1/2", "note": "on site 1 of O's 3 kinds (3 Ga at a mean 1.91 Å in the crystal) and site 2 of Ga's 2 kinds (6 O at a mean 2.00 Å in the crystal); never the lowest charge", "HSE06": -217.0, "DD-PBE0": -219.0, "r²SCAN": -221.0, "PBEsol": -171.0}, {"member": "v_O, S = 1/2", "note": "on site 1 of Ga's 2 kinds (4 O at a mean 1.84 Å in the crystal) and site 1 of O's 3 kinds (3 Ga at a mean 1.91 Å in the crystal); never the lowest charge", "HSE06": -52.3, "DD-PBE0": -52.6, "r²SCAN": -52.5, "PBEsol": -48.0}], "agreement": {"margin": 1.0, "all methods": {"on_each_member's_sign": {"agree": 6, "disagree": 0}, "on_each_pair's_order": {"agree": 14, "disagree": 0, "too_close_to_tell": 1}}, "DD-PBE0 against HSE06": {"on_each_member's_sign": {"agree": 6, "disagree": 0}, "on_each_pair's_order": {"agree": 14, "disagree": 0, "too_close_to_tell": 1}, "mean_difference": -1.57, "mean_absolute_difference_as_percent_of_the_mean_size": 1.2, "mean_absolute_difference_in_changes_between_members_as_percent_of_their_mean_size": 1.6}, "r²SCAN against HSE06": {"on_each_member's_sign": {"agree": 6, "disagree": 0}, "on_each_pair's_order": {"agree": 15, "disagree": 0}, "mean_difference": -3.57, "mean_absolute_difference_as_percent_of_the_mean_size": 2.8, "mean_absolute_difference_in_changes_between_members_as_percent_of_their_mean_size": 4.6}, "PBEsol against HSE06": {"on_each_member's_sign": {"agree": 6, "disagree": 0}, "on_each_pair's_order": {"agree": 15, "disagree": 0}, "mean_difference": 40.4, "mean_absolute_difference_as_percent_of_the_mean_size": 31.6, "mean_absolute_difference_in_changes_between_members_as_percent_of_their_mean_size": 40.7}}}]}